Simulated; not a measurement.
{"material": "P-3m1 ZrS₂(0001) on I-42d CuGaS₂(101)", "family": "junctions of semiconductors and insulators", "design": {"substrate": "CuGaS2", "film": "ZrS2", "fit": 1}, "method": "One abrupt interface between two stoichiometric slabs in vacuum, at 0 K, with the film strained to the substrate. Indices are on the axes of each space group's standard setting. Each crystal was relaxed beforehand in r²SCAN+rVV10 in VASP. The learned potential PET-MAD ranked its faces and endings, and with D3 chose the arrangement, and but for magnetic metals and some other magnets set the film's thinning and inner displacements and each slab's far face, which DFT holds as they are. r²SCAN+rVV10 in our DFT code (PAW, 480 eV, dipole correction) relaxed up to 6 Å on each side of the interface, and the same atoms of each slab alone, for up to three pairs of endings. The values are those of the pair with the highest work of separation less the cost of its two cuts, which is the potential's less what the bare slabs gain in DFT. Band edges are those of the unstrained bulk crystals in HSE06, plus any spin–orbit shift from r²SCAN in VASP, lined up by the atoms' potentials in each slab's middle, and followed to the interface along any field there.", "check_against_measurements": {"summary": "The valence offsets were compared with published measurements on 103 pairs, whatever face was measured, and the conduction offsets on 40, many of them derived from measured gaps. They were 0.91 and 0.93 eV off (root mean square). Half of the valence offsets were within 0.38 eV, but 19 missed by over 1 eV, and the worst by 3.9 eV. Sorted afterwards, those with a face that is said to be made neutral by a partly filled plane, or with a warning of a field, did no better than predicting no change, and those with a gap of over 6 eV were about 1.2 eV off. The work and the dipole are unchecked. About a fifth of the library was added after this comparison: most of its magnets, ordered alloys and semimetals, every crystal of over 24 atoms, and those with Pr, Nd or a noble gas.", "properties": {"valence offset": {"bar": "missed, with a mean error in a change of 0.92 eV, against a bar of 0.35 and 1.76 for predicting no change", "least_change_taken_as_resolved": "0.95 eV"}, "conduction offset": {"bar": "missed, with a mean error in a change of 0.70 eV, against a bar of 0.35 and 1.42 for predicting no change", "least_change_taken_as_resolved": "0.95 eV"}}}, "known_limit": "Our DFT code often warns that a k-mesh, which is shifted off Γ, lacks the crystal's symmetry. For 107 bulk crystals with that warning, the HSE06 gaps were within 0.1 eV of VASP's. Its effect on the slabs is untested.", "warnings": ["Nothing tests how far the two crystals would react in time, or whether this interface could be grown. Other faces, endings or oxygen contents can give very different values."], "substrate": {"formula": "CuGaS2", "space_group": "I-42d", "lattice_lengths_A": [5.306, 5.306, 10.462], "face": "(101)", "cells_in_the_ending": 1, "outer_planes_before_relaxing": "Cu, S at 0.6 Å, Cu at 1.2 Å, S at 1.8 Å", "on_the_relaxed_bare_face": "each element's outermost atom lies at a depth of 0.0 Å for S, 0.5 Å for Cu and 2.0 Å for Ga", "hse06_gap_eV": 2.18, "r2scan_rvv10_gap_without_spin_orbit_coupling_eV": 1.28, "spin_orbit_coupling_included": true, "bare_ionisation_energy_eV": 5.91, "bare_electron_affinity_eV": 3.73}, "film": {"formula": "ZrS2", "space_group": "P-3m1", "lattice_lengths_A": [3.678, 3.678, 5.856], "face": "(0001)", "cells_in_the_ending": 1, "outer_planes_before_relaxing": "S, Zr at 1.4 Å, S at 2.9 Å", "on_the_relaxed_bare_face": "each element's outermost atom lies at a depth of 0.0 Å for S and 1.4 Å for Zr", "note": "The lattice lengths are the unstrained crystal's, and the bare levels the strained film's.", "hse06_gap_eV": 1.67, "r2scan_rvv10_gap_without_spin_orbit_coupling_eV": 1.17, "spin_orbit_coupling_included": true, "bare_ionisation_energy_eV": 6.85, "bare_electron_affinity_eV": 5.18}, "fit": "8 cells of ZrS₂(0001) on 3 of CuGaS₂(101), with [1-100] along [11-1], in 93.4 Å² and 216 atoms; the film is strained by +1.1% and −1.5% in the plane and +0.3% along its normal", "values": {"valence_offset_eV": -0.75, "conduction_offset_eV": -1.26, "work_of_separation_J_per_m2": 0.31, "shortest_distance_across_A": 2.26, "interface_dipole_eV": 0.19, "alignment": "staggered (type II), with the lower conduction edge in ZrS₂ and the higher valence edge in CuGaS₂"}, "standard_errors": {}, "definitions": {"valence_offset_eV": "The film's valence edge less the substrate's.", "conduction_offset_eV": "The film's conduction edge less the substrate's.", "work_of_separation_J_per_m2": "The energy to part the interface into two relaxed slabs, with the film still strained.", "shortest_distance_across_A": "The shortest distance between an atom of the substrate and one of the film.", "interface_dipole_eV": "How far joining raises the film's levels against the substrate's, from where a common vacuum level puts them."}, "search": ["the learned potential PET-MAD, with D3's dispersion, relaxed 32 placings of 2 pairs of endings, and has a work of separation of 0.42 J/m² for this one", "CuGaS₂ ends, before relaxing and in one cell of its face, in Cu, S at 0.6 Å, Cu at 1.2 Å, S at 1.8 Å", "ZrS₂ ends, before relaxing and in one cell of its face, in S, Zr at 1.4 Å, S at 2.9 Å"], "other_endings": ["in the same DFT with CuGaS₂ ending in S, Ga at 0.6 Å, S at 1.2 Å, Ga at 1.8 Å, which ranks 0.10 J/m² behind: valence offset −0.64 eV, conduction offset −1.16 eV, dipole +0.11 eV and work of separation 0.21 J/m², with a bare ionisation energy of 6.10 eV for CuGaS₂ and S–S nearest across (its joined cell's furthest atom, of Ga, moved 0.66 Å)"], "bonding": "shortest distance across 2.26 Å (S–Cu, the film's atom first); contacts within 1.17 times their covalent radii and 0.7 Å of both atoms' shortest: S–Cu 3.2 per nm² at 2.26–2.28 Å", "structure": {"cell_A": [[-2.653, 5.865, 0.0], [-13.264, -5.865, 0.0], [0.0, 0.0, 60.48]], "symbols": "S Ga S Ga S Cu S Cu S Ga S Ga S Cu S Cu S Ga S Ga S Cu S Cu S Ga S Ga S Cu S Cu S Ga S Ga S Cu S Cu S Ga S Ga S Cu S Cu S Ga S Ga S Cu S Cu S Ga S Ga S Cu S Cu S Ga S Ga S Cu S Cu S Ga S Ga S Cu S Cu S Ga S Ga S Cu S Cu S Ga S Ga S Cu S Cu S Ga S Ga S Cu S Cu S Ga S Ga S Cu S Cu S Ga S Ga S Cu S Cu S Zr S S Zr S S Zr S S Zr S S Zr S S Zr S S Zr S S Zr S S Zr S S Zr S S Zr S S Zr S S Zr S S Zr S S Zr S S Zr S S Zr S S Zr S S Zr S S Zr S S Zr S S Zr S S Zr S S Zr S S Zr S S Zr S S Zr S S Zr S S Zr S S Zr S S Zr S S Zr S", "substrate_atoms": 120, "positions_from_the_learned_potential_A": [[-3.98, -0.83, 7.49], [-8.34, 0.77, 8.62], [-9.35, 2.74, 8.48], [-5.31, -1.47, 9.17], [-6.56, 0.37, 9.9], [-5.21, 2.17, 10.36], [-6.64, 3.87, 11.0], [-2.69, -0.22, 11.58], [-9.28, 1.57, 12.19], [-7.96, 3.33, 12.78], [-3.98, 5.1, 13.37], [-5.31, 1.0, 13.97], [-6.63, 2.77, 14.56], [-5.31, 4.53, 15.15], [-9.28, 0.43, 15.74], [-7.96, 2.2, 16.33], [-3.98, 3.96, 16.92], [-5.31, -0.13, 17.52], [-6.63, 1.63, 18.11], [-5.31, 3.4, 18.7], [-3.98, -0.7, 19.29], [-7.96, 1.07, 19.88], [-9.28, 2.83, 20.47], [-5.31, -1.27, 21.06], [-6.63, 0.5, 21.65], [-5.31, 2.27, 22.25], [-6.63, 4.03, 22.84], [-2.65, -0.07, 23.43], [-9.28, 1.7, 24.02], [-7.96, 3.47, 24.61], [-3.98, 5.22, 25.2], [-5.3, 1.14, 25.83], [-6.64, 2.91, 26.37], [-5.29, 4.64, 27.01], [-9.23, 0.57, 27.53], [-7.9, 2.33, 28.23], [-3.95, 4.11, 28.79], [-10.9, 0.2, 28.91], [-6.76, 1.69, 29.98], [-5.2, 3.17, 30.37], [-14.59, -0.83, 7.49], [-3.03, 0.77, 8.62], [-4.04, 2.74, 8.48], [-2.66, 4.39, 9.17], [-1.25, 0.37, 9.9], [-13.16, -3.69, 10.36], [-14.6, -1.99, 11.0], [-13.3, -0.22, 11.58], [-3.98, 1.57, 12.19], [-2.65, 3.33, 12.78], [-11.94, -0.77, 13.37], [-13.26, -4.87, 13.97], [-1.33, 2.77, 14.56], [-13.26, -1.33, 15.15], [-3.98, 0.43, 15.74], [-2.65, 2.2, 16.33], [-11.94, -1.9, 16.92], [-2.65, 5.73, 17.52], [-1.33, 1.63, 18.11], [-13.26, -2.47, 18.7], [-14.59, -0.7, 19.29], [-2.65, 1.07, 19.88], [-3.98, 2.83, 20.47], [-2.65, 4.6, 21.06], [-1.33, 0.5, 21.65], [-13.26, -3.6, 22.25], [-14.59, -1.83, 22.84], [-13.26, -0.07, 23.43], [-3.98, 1.7, 24.02], [-2.65, 3.47, 24.61], [-11.93, -0.64, 25.2], [-13.26, -4.76, 25.8], [-14.57, -2.96, 26.33], [-13.24, -1.24, 27.0], [-3.91, 0.58, 27.55], [-2.55, 2.36, 28.19], [-11.89, -1.8, 28.78], [-5.57, 0.19, 28.92], [-1.42, 1.78, 29.98], [-12.88, -2.93, 30.46], [-9.28, -0.83, 7.49], [-13.64, 0.77, 8.62], [-12.0, -3.13, 8.48], [-10.62, -1.47, 9.17], [-11.86, 0.37, 9.9], [-10.51, 2.17, 10.36], [-9.3, -1.99, 11.0], [-7.99, -0.22, 11.58], [-11.94, -4.3, 12.19], [-10.61, -2.53, 12.78], [-6.63, -0.77, 13.37], [-10.61, 1.0, 13.97], [-9.28, -3.1, 14.56], [-7.96, -1.33, 15.15], [-14.59, 0.43, 15.74], [-10.61, -3.67, 16.33], [-6.63, -1.9, 16.92], [-10.61, -0.13, 17.52], [-11.94, 1.63, 18.11], [-7.96, -2.47, 18.7], [-9.28, -0.7, 19.29], [-13.26, 1.07, 19.88], [-11.94, -3.03, 20.47], [-10.61, -1.27, 21.06], [-11.94, 0.5, 21.65], [-10.61, 2.27, 22.25], [-9.29, -1.83, 22.84], [-7.96, -0.07, 23.43], [-11.94, -4.16, 24.02], [-10.61, -2.4, 24.61], [-6.62, -0.63, 25.2], [-10.6, 1.11, 25.81], [-9.26, -2.96, 26.33], [-7.93, -1.23, 27.0], [-14.54, 0.56, 27.52], [-10.52, -3.54, 28.15], [-6.64, -1.77, 28.83], [-0.28, 0.24, 28.94], [-9.44, -4.16, 29.96], [-8.11, -2.45, 30.39], [-13.75, 0.47, 52.99], [-13.2, -5.14, 51.55], [-14.97, -1.22, 50.11], [-13.75, 0.5, 47.19], [-13.2, -5.11, 45.74], [-14.96, -1.19, 44.3], [-13.75, 0.5, 41.31], [-13.2, -5.11, 39.87], [-14.96, -1.19, 38.42], [-13.74, 0.57, 35.45], [-13.23, -5.11, 34.07], [-14.99, -1.17, 32.59], [-10.43, 1.93, 52.99], [-9.88, -3.67, 51.55], [-11.65, 0.24, 50.11], [-10.43, 1.97, 47.19], [-9.88, -3.64, 45.74], [-11.65, 0.28, 44.3], [-10.43, 1.97, 41.31], [-9.88, -3.64, 39.87], [-11.65, 0.28, 38.42], [-10.49, 2.01, 35.47], [-9.88, -3.63, 33.98], [-11.64, 0.27, 32.61], [-10.76, -1.73, 52.99], [-12.86, -1.47, 51.55], [-11.98, -3.42, 50.11], [-10.76, -1.7, 47.19], [-12.87, -1.44, 45.74], [-11.98, -3.39, 44.3], [-10.76, -1.7, 41.31], [-12.87, -1.44, 39.87], [-11.98, -3.39, 38.42], [-10.76, -1.71, 35.44], [-12.88, -1.39, 34.05], [-12.03, -3.35, 32.51], [-7.12, 3.4, 52.99], [-6.56, -2.2, 51.55], [-8.33, 1.71, 50.11], [-7.11, 3.43, 47.19], [-6.56, -2.18, 45.74], [-8.33, 1.74, 44.3], [-7.11, 3.43, 41.31], [-6.56, -2.18, 39.87], [-8.33, 1.74, 38.42], [-7.12, 3.45, 35.53], [-6.54, -2.15, 34.08], [-8.35, 1.79, 32.66], [-7.45, -0.27, 52.99], [-9.55, -0.0, 51.55], [-8.67, -1.95, 50.11], [-7.45, -0.23, 47.19], [-9.55, 0.02, 45.74], [-8.66, -1.92, 44.3], [-7.45, -0.23, 41.31], [-9.55, 0.02, 39.87], [-8.66, -1.92, 38.42], [-7.47, -0.22, 35.5], [-9.56, 0.07, 34.07], [-8.62, -1.86, 32.52], [-3.8, 4.87, 52.99], [-3.25, -0.74, 51.55], [-5.02, 3.18, 50.11], [-3.8, 4.9, 47.19], [-3.25, -0.71, 45.74], [-5.02, 3.21, 44.3], [-3.8, 4.9, 41.31], [-3.25, -0.71, 39.87], [-5.02, 3.21, 38.42], [-3.79, 4.92, 35.53], [-3.27, -0.66, 34.15], [-5.01, 3.26, 32.62], [-4.13, 1.2, 52.99], [-6.23, 1.46, 51.55], [-5.35, -0.49, 50.11], [-4.13, 1.23, 47.19], [-6.23, 1.49, 45.74], [-5.35, -0.46, 44.3], [-4.13, 1.23, 41.31], [-6.23, 1.49, 39.87], [-5.35, -0.46, 38.42], [-4.16, 1.29, 35.54], [-6.25, 1.5, 34.1], [-5.33, -0.42, 32.63], [-14.08, -3.2, 52.99], [-2.92, 2.93, 51.55], [-2.03, 0.98, 50.11], [-14.08, -3.17, 47.19], [-2.92, 2.96, 45.74], [-2.03, 1.01, 44.3], [-14.08, -3.17, 41.31], [-2.92, 2.96, 39.87], [-2.03, 1.01, 38.42], [-14.05, -3.13, 35.5], [-2.9, 2.98, 34.11], [-2.07, 1.02, 32.72]], "relaxed_positions_A": [[-3.98, -0.83, 7.49], [-8.34, 0.77, 8.62], [-9.35, 2.74, 8.48], [-5.31, -1.47, 9.17], [-6.56, 0.37, 9.9], [-5.21, 2.17, 10.36], [-6.64, 3.87, 11.0], [-2.69, -0.22, 11.58], [-9.28, 1.57, 12.19], [-7.96, 3.33, 12.78], [-3.98, 5.1, 13.37], [-5.31, 1.0, 13.97], [-6.63, 2.77, 14.56], [-5.31, 4.53, 15.15], [-9.28, 0.43, 15.74], [-7.96, 2.2, 16.33], [-3.98, 3.96, 16.92], [-5.31, -0.13, 17.52], [-6.63, 1.63, 18.11], [-5.31, 3.4, 18.7], [-3.98, -0.7, 19.29], [-7.96, 1.07, 19.88], [-9.28, 2.83, 20.47], [-5.31, -1.27, 21.06], [-6.63, 0.5, 21.65], [-5.31, 2.27, 22.25], [-6.63, 4.03, 22.84], [-2.65, -0.07, 23.43], [-9.28, 1.7, 24.02], [-7.96, 3.47, 24.61], [-3.97, 5.22, 25.21], [-5.3, 1.14, 25.82], [-6.64, 2.92, 26.38], [-5.29, 4.64, 26.99], [-9.23, 0.58, 27.54], [-7.88, 2.33, 28.22], [-3.95, 4.1, 28.79], [-10.89, 0.21, 28.92], [-6.76, 1.66, 30.0], [-5.19, 3.15, 30.36], [-14.59, -0.83, 7.49], [-3.03, 0.77, 8.62], [-4.04, 2.74, 8.48], [-2.66, 4.39, 9.17], [-1.25, 0.37, 9.9], [-13.16, -3.69, 10.36], [-14.6, -1.99, 11.0], [-13.3, -0.22, 11.58], [-3.98, 1.57, 12.19], [-2.65, 3.33, 12.78], [-11.94, -0.77, 13.37], [-13.26, -4.87, 13.97], [-1.33, 2.77, 14.56], [-13.26, -1.33, 15.15], [-3.98, 0.43, 15.74], [-2.65, 2.2, 16.33], [-11.94, -1.9, 16.92], [-2.65, 5.73, 17.52], [-1.33, 1.63, 18.11], [-13.26, -2.47, 18.7], [-14.59, -0.7, 19.29], [-2.65, 1.07, 19.88], [-3.98, 2.83, 20.47], [-2.65, 4.6, 21.06], [-1.33, 0.5, 21.65], [-13.26, -3.6, 22.25], [-14.59, -1.83, 22.84], [-13.26, -0.07, 23.43], [-3.98, 1.7, 24.02], [-2.65, 3.47, 24.61], [-11.93, -0.64, 25.21], [-13.26, -4.75, 25.79], [-14.57, -2.96, 26.34], [-13.24, -1.23, 27.0], [-3.9, 0.59, 27.55], [-2.54, 2.35, 28.18], [-11.9, -1.79, 28.79], [-5.56, 0.19, 28.92], [-1.42, 1.75, 29.99], [-12.88, -2.94, 30.44], [-9.28, -0.83, 7.49], [-13.64, 0.77, 8.62], [-12.0, -3.13, 8.48], [-10.62, -1.47, 9.17], [-11.86, 0.37, 9.9], [-10.51, 2.17, 10.36], [-9.3, -1.99, 11.0], [-7.99, -0.22, 11.58], [-11.94, -4.3, 12.19], [-10.61, -2.53, 12.78], [-6.63, -0.77, 13.37], [-10.61, 1.0, 13.97], [-9.28, -3.1, 14.56], [-7.96, -1.33, 15.15], [-14.59, 0.43, 15.74], [-10.61, -3.67, 16.33], [-6.63, -1.9, 16.92], [-10.61, -0.13, 17.52], [-11.94, 1.63, 18.11], [-7.96, -2.47, 18.7], [-9.28, -0.7, 19.29], [-13.26, 1.07, 19.88], [-11.94, -3.03, 20.47], [-10.61, -1.27, 21.06], [-11.94, 0.5, 21.65], [-10.61, 2.27, 22.25], [-9.29, -1.83, 22.84], [-7.96, -0.07, 23.43], [-11.94, -4.16, 24.02], [-10.61, -2.4, 24.61], [-6.62, -0.63, 25.21], [-10.6, 1.12, 25.8], [-9.26, -2.95, 26.33], [-7.94, -1.22, 26.99], [-14.53, 0.57, 27.52], [-10.51, -3.53, 28.15], [-6.64, -1.78, 28.82], [-0.26, 0.22, 28.94], [-9.45, -4.16, 29.97], [-8.1, -2.45, 30.38], [-13.76, 0.45, 53.04], [-13.21, -5.15, 51.6], [-14.98, -1.23, 50.16], [-13.76, 0.49, 47.24], [-13.21, -5.12, 45.8], [-14.97, -1.2, 44.35], [-13.76, 0.49, 41.37], [-13.21, -5.12, 39.92], [-14.97, -1.2, 38.48], [-13.76, 0.55, 35.47], [-13.24, -5.1, 34.06], [-15.0, -1.18, 32.6], [-10.44, 1.92, 53.04], [-9.89, -3.68, 51.6], [-11.66, 0.23, 50.16], [-10.44, 1.95, 47.24], [-9.89, -3.66, 45.8], [-11.66, 0.26, 44.35], [-10.44, 1.95, 41.37], [-9.89, -3.66, 39.92], [-11.66, 0.26, 38.48], [-10.48, 2.0, 35.47], [-9.9, -3.63, 33.99], [-11.65, 0.27, 32.62], [-10.77, -1.75, 53.04], [-12.87, -1.48, 51.6], [-11.99, -3.43, 50.16], [-10.77, -1.71, 47.24], [-12.87, -1.46, 45.8], [-11.99, -3.4, 44.35], [-10.77, -1.71, 41.37], [-12.87, -1.46, 39.92], [-11.99, -3.4, 38.48], [-10.76, -1.71, 35.46], [-12.89, -1.4, 34.05], [-12.04, -3.35, 32.51], [-7.12, 3.39, 53.04], [-6.57, -2.22, 51.6], [-8.34, 1.7, 50.16], [-7.12, 3.42, 47.24], [-6.57, -2.19, 45.8], [-8.34, 1.73, 44.35], [-7.12, 3.42, 41.37], [-6.57, -2.19, 39.92], [-8.34, 1.73, 38.48], [-7.13, 3.45, 35.54], [-6.56, -2.16, 34.06], [-8.35, 1.77, 32.65], [-7.46, -0.28, 53.04], [-9.56, -0.02, 51.6], [-8.67, -1.97, 50.16], [-7.46, -0.25, 47.24], [-9.56, 0.01, 45.8], [-8.67, -1.93, 44.35], [-7.46, -0.25, 41.37], [-9.56, 0.01, 39.92], [-8.67, -1.93, 38.48], [-7.48, -0.23, 35.52], [-9.57, 0.06, 34.05], [-8.63, -1.88, 32.52], [-3.81, 4.85, 53.04], [-3.26, -0.75, 51.6], [-5.03, 3.16, 50.16], [-3.81, 4.89, 47.24], [-3.26, -0.72, 45.8], [-5.03, 3.2, 44.35], [-3.81, 4.89, 41.37], [-3.26, -0.72, 39.92], [-5.03, 3.2, 38.48], [-3.79, 4.92, 35.55], [-3.27, -0.68, 34.14], [-5.03, 3.25, 32.62], [-4.14, 1.19, 53.04], [-6.24, 1.45, 51.6], [-5.36, -0.5, 50.16], [-4.14, 1.22, 47.24], [-6.24, 1.48, 45.8], [-5.36, -0.47, 44.35], [-4.14, 1.22, 41.37], [-6.24, 1.48, 39.92], [-5.36, -0.47, 38.48], [-4.17, 1.27, 35.55], [-6.26, 1.49, 34.11], [-5.35, -0.42, 32.63], [-14.09, -3.21, 53.04], [-2.93, 2.92, 51.6], [-2.04, 0.97, 50.16], [-14.09, -3.18, 47.24], [-2.93, 2.94, 45.8], [-2.04, 1.0, 44.35], [-14.09, -3.18, 41.37], [-2.93, 2.94, 39.92], [-2.04, 1.0, 38.48], [-14.05, -3.13, 35.51], [-2.92, 2.98, 34.11], [-2.08, 1.02, 32.72]], "largest_force_eV_per_A": 0.024}, "run_times": ["structure search with the learned potential PET-MAD and D3 (216 atoms): 296 s on 16 vCPUs (Intel Xeon).", "r²SCAN+rVV10 potentials and edges of a bulk crystal in our DFT code, 2 runs (3 to 8 atoms): 7 to 11 s each on 16 vCPUs (AMD EPYC, Intel Xeon).", "HSE06 band edges of a bulk crystal in our DFT code, 2 runs (3 to 8 atoms): 8 to 11 s each on 16 vCPUs (AMD EPYC).", "r²SCAN+rVV10 relaxation of a slab in our DFT code, 5 runs (96 to 216 atoms): 41 to 1,203 s each on 16 vCPUs (AMD EPYC).", "r²SCAN+rVV10 single point of a slab in our DFT code, 5 runs (96 to 216 atoms): 32 to 833 s each on 16 vCPUs (AMD EPYC, Intel Xeon)."]}